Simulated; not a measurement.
{"formula": "Ni2PTe2", "space_group": "P6_3/mmc", "property": "Bader charges", "method": {"name": "r²SCAN+rVV10, with Bader's analysis of the density", "program": "our DFT code", "known_error": "In our tests on over 100 crystals, our DFT code's and VASP's mean charges of an element differed by 0.01 e in the median, and by about 0.3 e at most, in perchlorates, where our DFT code's match a calculation with all the electrons."}, "notes": ["A Bader charge is not an oxidation state: in a salt it's usually smaller, and in an alloy it also counts how the atoms share the space.", "Our own script averages the atoms' charges, and gives any maximum of the density on a bond between two like atoms of a non-metal or metalloid to those atoms.", "Electrons between the atoms, as in an electride, count as an atom's unless the density has a maximum there.", "The values leave out spin–orbit coupling."], "structure": {"cell": {"a": 3.565, "c": 17.787}, "sites": [["Ni", "4e", 0, 0, 0.1837], ["P", "2c", "1/3", "2/3", 0.25], ["Te", "4f", "1/3", "2/3", 0.6014]], "relaxed_in": "r²SCAN+rVV10", "starting_structure": "a guess, made by putting other elements into another crystal's structure, and relaxing or resizing it with learned potentials"}, "values": {"mean_charges_e": {"Ni": 0.14, "P": -0.24, "Te": -0.02}, "mean_basin_volumes_Å3": {"Ni": 10.9, "P": 15.9, "Te": 30.1}}, "ground_state": {"method": "r²SCAN+rVV10", "program": "our DFT code", "energy_above_hull_meV_per_atom": 79, "magnetic_order": "none"}, "run_times": {"this_property": ["Our DFT code, r²SCAN+rVV10 single point with Bader charges (10 atoms, 588 k-points): 24 s on 4 vCPUs (AMD EPYC)."]}}